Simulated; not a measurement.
{"formula": "KGdSiSe4", "space_group": "P2_1", "property": "Bader charges", "method": {"name": "r²SCAN+rVV10, with Bader's analysis of the density", "program": "our DFT code", "known_error": "In our tests on over 100 crystals, our DFT code's and VASP's mean charges of an element differed by 0.01 e in the median, and by about 0.3 e at most, in perchlorates, where our DFT code's match a calculation with all the electrons."}, "notes": ["A Bader charge is not an oxidation state: in a salt it's usually smaller, and in an alloy it also counts how the atoms share the space.", "Our own script averages the atoms' charges, and gives any maximum of the density on a bond between two like atoms of a non-metal or metalloid to those atoms.", "The remaining notes are on the crystal's structure and ground state.", "The gap in r²SCAN+rVV10 is typically 20 to 30% too narrow, by our tests.", "r²SCAN+rVV10 can choose the wrong magnetic order, or give one to a crystal that really has none."], "caution": "The crystal's structure or ground state is in some doubt; see the notes after the results.", "structure": {"cell": {"a": 6.667, "b": 6.923, "c": 8.813, "beta": 107.99}, "sites": [["K", "2a", 0.2427, 0, 0.4376], ["Gd", "2a", 0.2689, 0.0116, 0.9478], ["Si", "2a", 0.2826, 0.4757, 0.1798], ["Se", "2a", 0.0783, 0.4225, 0.9249], ["Se", "2a", 0.0857, 0.4749, 0.345], ["Se", "2a", 0.47, 0.738, 0.7708], ["Se", "2a", 0.4855, 0.746, 0.2126]], "relaxed_in": "r²SCAN+rVV10", "starting_structure": "a guess, made by putting other elements into another crystal's structure, and relaxing or resizing it with learned potentials"}, "values": {"mean_charges_e": {"K": 0.84, "Gd": 1.88, "Si": 2.27, "Se": -1.25}, "mean_basin_volumes_Å3": {"K": 22.0, "Gd": 17.7, "Si": 7.7, "Se": 36.5}}, "ground_state": {"method": "r²SCAN+rVV10", "program": "our DFT code", "energy_above_hull_meV_per_atom": 0, "magnetic_order": "antiferromagnetic", "kind_of_order_is_decided_in_this_method": false}, "notes_on_the_results": {"notes": ["The remaining notes are on the crystal's structure and ground state.", "The magnetic order is undecided, since the lowest states are too close to rank with confidence."]}, "run_times": {"this_property": ["Our DFT code, r²SCAN+rVV10 single point with Bader charges (14 atoms, 96 k-points, spin-polarised): 84 s on 16 vCPUs (AMD EPYC)."]}}